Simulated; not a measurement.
{"series": "Ru clusters on Cu(100)", "what_changes": "the number of atoms", "about": "These values are gathered from the members' own records, and the series may have further members that aren't given here. A pair of members is compared in the methods that have both. The methods disagree on it if two put it in opposite orders, each by more than any stated margin, and it's otherwise too close to tell if one is within that margin. Signs are counted likewise. A percentage is null where the mean size is within the margin. Agreement between methods doesn't show that they're right.", "quantities": [{"quantity": "heaped less flat, for the whole cluster (positive if flat is lower), in eV", "methods_and_checks": ["Slab DFT in our DFT code, on the lowest flat and heaped clusters that a search with learned potentials and DFT found. Each semilocal method relaxed those, and any hybrid's or VASP's values are single points. A positive binding is a gain. One that breaks or much stretches a bond of the slab counts as reacted, and is used only where no other was found, or where most clusters react. A cluster is heaped if an atom sits on top of others, or stands over 1.2 Å above one and clearly further from the slab, so an upright one counts. Any other is called flat, and can be tilted, puckered or even three-dimensional. Either may be a saddle. This method missed our own marks against measurements. In r²SCAN+rVV10, dimers' binding on metals had a median error of 47% (0.09 eV; always guessing the measured median gives 34%), too strong in 6 of 14, with the right sign in 10 of 11 changes over 0.1 eV. Lone atoms' binding, nearly all on metals, had a median error of 26% (0.53 eV; always guessing the measured median gives 15%), too strong in 21 of 26, with the right sign in 48 of 62 changes over 0.1 eV. Whether the flat cluster of six is the lower gave the observed wetting in 50 of 59 pairs, and wrongly said 'wets' in 9 and 'does not wet' in 0, while guessing that metals alone are wetted gets 50. No nitride, silica or passivated face was among these. The search can miss a form's lowest cluster, and the slab, its mesh or a sheet's cell can be too small. A search of twice the effort from another seed, on 25 random pairs whose surface mostly stays intact, ended over 0.1 eV lower for 8 of 129 structures and as much higher for 1 (by at most 1.2 eV, or 11% of that one's binding against free atoms). It found 6 forms that the first hadn't, and missed 3. With a denser mesh (and a metal one layer thicker) or a wider sheet, the binding per atom of 12 clusters of four against free atoms moved by at most 0.09 eV (2%). Heaped less flat moved by at most 0.11 eV (10% of its mean size), but for one case whose new search missed the lowest heap, by 2.0 eV."], "members": [{"member": "2 atoms", "r²SCAN+rVV10": 2.42, "RPBE": 1.86, "PBEsol": 2.48}, {"member": "3 atoms", "r²SCAN+rVV10": 1.46, "RPBE": 1.0, "PBEsol": 1.37}, {"member": "4 atoms", "r²SCAN+rVV10": 2.62, "RPBE": 2.11, "PBEsol": 2.55}, {"member": "5 atoms", "note": "Its own record lists doubts.", "r²SCAN+rVV10": 0.33, "RPBE": -0.11, "PBEsol": -0.03}, {"member": "6 atoms", "note": "Its own record lists doubts.", "r²SCAN+rVV10": 1.15, "RPBE": 0.28, "PBEsol": 0.74}], "agreement": {"margin": 0.05, "all methods": {"on_each_member's_sign": {"agree": 4, "disagree": 1}, "on_each_pair's_order": {"agree": 10, "disagree": 0}}, "RPBE against r²SCAN+rVV10": {"on_each_member's_sign": {"agree": 4, "disagree": 1}, "on_each_pair's_order": {"agree": 10, "disagree": 0}, "mean_difference": -0.568, "mean_absolute_difference_as_percent_of_the_mean_size": 35.6, "mean_absolute_difference_in_changes_between_members_as_percent_of_their_mean_size": 16.4}, "PBEsol against r²SCAN+rVV10": {"on_each_member's_sign": {"agree": 4, "disagree": 0, "too_close_to_tell": 1}, "on_each_pair's_order": {"agree": 10, "disagree": 0}, "mean_difference": -0.174, "mean_absolute_difference_as_percent_of_the_mean_size": 12.4, "mean_absolute_difference_in_changes_between_members_as_percent_of_their_mean_size": 21.0}}}, {"quantity": "binding of the last atom, against a lone adatom, in eV", "methods_and_checks": ["Slab DFT in our DFT code, on the lowest flat and heaped clusters that a search with learned potentials and DFT found. Each semilocal method relaxed those, and any hybrid's or VASP's values are single points. A positive binding is a gain. One that breaks or much stretches a bond of the slab counts as reacted, and is used only where no other was found, or where most clusters react. A cluster is heaped if an atom sits on top of others, or stands over 1.2 Å above one and clearly further from the slab, so an upright one counts. Any other is called flat, and can be tilted, puckered or even three-dimensional. Either may be a saddle. This method missed our own marks against measurements. In r²SCAN+rVV10, dimers' binding on metals had a median error of 47% (0.09 eV; always guessing the measured median gives 34%), too strong in 6 of 14, with the right sign in 10 of 11 changes over 0.1 eV. Lone atoms' binding, nearly all on metals, had a median error of 26% (0.53 eV; always guessing the measured median gives 15%), too strong in 21 of 26, with the right sign in 48 of 62 changes over 0.1 eV. Whether the flat cluster of six is the lower gave the observed wetting in 50 of 59 pairs, and wrongly said 'wets' in 9 and 'does not wet' in 0, while guessing that metals alone are wetted gets 50. No nitride, silica or passivated face was among these. The search can miss a form's lowest cluster, and the slab, its mesh or a sheet's cell can be too small. A search of twice the effort from another seed, on 25 random pairs whose surface mostly stays intact, ended over 0.1 eV lower for 8 of 129 structures and as much higher for 1 (by at most 1.2 eV, or 11% of that one's binding against free atoms). It found 6 forms that the first hadn't, and missed 3. With a denser mesh (and a metal one layer thicker) or a wider sheet, the binding per atom of 12 clusters of four against free atoms moved by at most 0.09 eV (2%). Heaped less flat moved by at most 0.11 eV (10% of its mean size), but for one case whose new search missed the lowest heap, by 2.0 eV."], "members": [{"member": "2 atoms", "r²SCAN+rVV10": 1.32, "RPBE": 1.38, "PBEsol": 1.61}, {"member": "3 atoms", "r²SCAN+rVV10": 1.2, "RPBE": 1.19, "PBEsol": 1.38}, {"member": "4 atoms", "r²SCAN+rVV10": 2.47, "RPBE": 2.57, "PBEsol": 3.0}, {"member": "5 atoms", "note": "Its own record lists doubts.", "r²SCAN+rVV10": 0.91, "RPBE": 1.06, "PBEsol": 1.24}, {"member": "6 atoms", "note": "Its own record lists doubts.", "r²SCAN+rVV10": 2.03, "RPBE": 2.09, "PBEsol": 2.62}], "agreement": {"margin": 0.05, "all methods": {"on_each_member's_sign": {"agree": 5, "disagree": 0}, "on_each_pair's_order": {"agree": 10, "disagree": 0}}, "RPBE against r²SCAN+rVV10": {"on_each_member's_sign": {"agree": 5, "disagree": 0}, "on_each_pair's_order": {"agree": 10, "disagree": 0}, "mean_difference": 0.072, "mean_absolute_difference_as_percent_of_the_mean_size": 4.8, "mean_absolute_difference_in_changes_between_members_as_percent_of_their_mean_size": 9.1}, "PBEsol against r²SCAN+rVV10": {"on_each_member's_sign": {"agree": 5, "disagree": 0}, "on_each_pair's_order": {"agree": 10, "disagree": 0}, "mean_difference": 0.384, "mean_absolute_difference_as_percent_of_the_mean_size": 24.2, "mean_absolute_difference_in_changes_between_members_as_percent_of_their_mean_size": 26.8}}}, {"quantity": "energy per atom over the bulk metal, in eV", "methods_and_checks": ["Slab DFT in our DFT code, on the lowest flat and heaped clusters that a search with learned potentials and DFT found. Each semilocal method relaxed those, and any hybrid's or VASP's values are single points. A positive binding is a gain. One that breaks or much stretches a bond of the slab counts as reacted, and is used only where no other was found, or where most clusters react. A cluster is heaped if an atom sits on top of others, or stands over 1.2 Å above one and clearly further from the slab, so an upright one counts. Any other is called flat, and can be tilted, puckered or even three-dimensional. Either may be a saddle. This method missed our own marks against measurements. In r²SCAN+rVV10, dimers' binding on metals had a median error of 47% (0.09 eV; always guessing the measured median gives 34%), too strong in 6 of 14, with the right sign in 10 of 11 changes over 0.1 eV. Lone atoms' binding, nearly all on metals, had a median error of 26% (0.53 eV; always guessing the measured median gives 15%), too strong in 21 of 26, with the right sign in 48 of 62 changes over 0.1 eV. Whether the flat cluster of six is the lower gave the observed wetting in 50 of 59 pairs, and wrongly said 'wets' in 9 and 'does not wet' in 0, while guessing that metals alone are wetted gets 50. No nitride, silica or passivated face was among these. The search can miss a form's lowest cluster, and the slab, its mesh or a sheet's cell can be too small. A search of twice the effort from another seed, on 25 random pairs whose surface mostly stays intact, ended over 0.1 eV lower for 8 of 129 structures and as much higher for 1 (by at most 1.2 eV, or 11% of that one's binding against free atoms). It found 6 forms that the first hadn't, and missed 3. With a denser mesh (and a metal one layer thicker) or a wider sheet, the binding per atom of 12 clusters of four against free atoms moved by at most 0.09 eV (2%). Heaped less flat moved by at most 0.11 eV (10% of its mean size), but for one case whose new search missed the lowest heap, by 2.0 eV."], "members": [{"member": "2 atoms", "r²SCAN+rVV10": 2.16, "RPBE": 2.1, "PBEsol": 2.44}, {"member": "3 atoms", "r²SCAN+rVV10": 1.98, "RPBE": 1.94, "PBEsol": 2.25}, {"member": "4 atoms", "r²SCAN+rVV10": 1.57, "RPBE": 1.51, "PBEsol": 1.75}, {"member": "5 atoms", "note": "Its own record lists doubts.", "r²SCAN+rVV10": 1.64, "RPBE": 1.55, "PBEsol": 1.8}, {"member": "6 atoms", "note": "Its own record lists doubts.", "r²SCAN+rVV10": 1.5, "RPBE": 1.41, "PBEsol": 1.61}], "agreement": {"margin": 0.04, "all methods": {"on_each_member's_sign": {"agree": 5, "disagree": 0}, "on_each_pair's_order": {"agree": 9, "disagree": 0, "too_close_to_tell": 1}}, "RPBE against r²SCAN+rVV10": {"on_each_member's_sign": {"agree": 5, "disagree": 0}, "on_each_pair's_order": {"agree": 9, "disagree": 0, "too_close_to_tell": 1}, "mean_difference": -0.068, "mean_absolute_difference_as_percent_of_the_mean_size": 3.8, "mean_absolute_difference_in_changes_between_members_as_percent_of_their_mean_size": 7.5}, "PBEsol against r²SCAN+rVV10": {"on_each_member's_sign": {"agree": 5, "disagree": 0}, "on_each_pair's_order": {"agree": 10, "disagree": 0}, "mean_difference": 0.2, "mean_absolute_difference_as_percent_of_the_mean_size": 11.3, "mean_absolute_difference_in_changes_between_members_as_percent_of_their_mean_size": 26.0}}}]}